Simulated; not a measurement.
{"title": "Electromigration barriers: the Zr vacancy in Zr4Al3", "crystal": {"formula": "Zr4Al3", "structure": "space group P6/mmm", "space group": "P6/mmm (191)", "r²SCAN conventional cell's edges in Å, and its angles": [5.443, 5.443, 5.382, 90.0, 90.0, 120.0]}, "method": "Plane-wave PAW DFT in our DFT code, in a periodic cell of 112 sites, at the perfect crystal's lattice at 0 K, with no spin–orbit coupling or zero-point energy. The learned potential PET-MAD proposed the starting structures, and gives none of the values. Structures and vibrations are r²SCAN's, without spin, with 0.25 eV of Gaussian smearing and k-points about 0.19 Å⁻¹ apart. Energies are single points on an interpolated mesh that is three times as fine, extrapolated from 0.15 eV of smearing to none, each with a search for lower electronic and magnetic states at 0.33 Å⁻¹. PBEsol and RPBE take those structures, scaled to their own volumes of the crystal. The smooth cutoff's middle is 360 eV in r²SCAN and 360 eV in the others. Each energy is corrected to zero pressure, by r²SCAN's stress and bulk modulus.", "lab_check": "This method missed its lab check. The main method differed from the measured values of 12 energies of vacancies' formation and migration by 12% on average; 5 elements' activation energies of self-diffusion by 3% on average; 5 elements' diffusion coefficients at high temperatures by a factor of 6.9 on average (all too low); 7 tracers' activation energies in compounds by 27% on average (5 too high); and 4 tracers' diffusion coefficients in compounds by a factor of 110 on average (all too low). Those are in Al, Co, Cu, Mo, MoSi2, Ni2Si, Ni3Al, NiAl, TiAl and W, and we found no firm value for Ru, Rh or Ir. Only the compounds' tracers were outside our limits. Compounds were taken as exactly stoichiometric, though a slight excess of one element can move their energies by more than these misses.", "our_tests": "In r²SCAN, in five or six crystals of high symmetry, cells of over twice the size moved 24 single defects' formation energies by 2% on average (0.13 eV at most), and 10 vacancies' barriers by 2% (0.08 eV). One of those cells' 9 searches for an interstitial missed its lowest form, by 0.2 eV. Denser k-points moved such energies by under 1% on average, and prefactors by up to threefold. A second search, on another potential, repeated 20 of 20 defects' barriers, and VASP's single points differed on 13 by under 1% on average (0.04 eV at most). A search can still miss a lower form or route. ", "about": "As this defect travels it carries 1 Zr atom the other way. A migration barrier is the highest saddle of the lowest route found on which the defect advances without end, over the lowest form that has the same atoms, which needn't lie on that route. How much it carries depends on its number too, so the activation energy adds its formation energy, with atoms taken from or given to the bulk. That is an effective energy at 300 °C, with the chemical potentials that the bulk's single defects set at the exact composition. Rates are from classical harmonic transition-state theory, with the forms in equilibrium with each other, and are poor for barriers under about 0.15 eV. All methods use r²SCAN's vibrations of all the free atoms, in which any mode under 1.0 THz counts as that, but for a saddle's unstable one. Diffusion is that of a walk on the listed hops. A hop with no prefactor of its own takes that of r²SCAN's limiting one, and a form with no vibrations of its own takes the entropy of r²SCAN's lowest. The walk's count of parallel paths can be threefold off. The temperatures stand for a working chip, an accelerated test and the hottest step in making its wiring, at zero pressure. The current's force isn't calculated here. Lengths are in Å, volumes in Å³, charges in e and moments in μB. Directions have three indices. Bader charges are rough, and are left out where the program found their basins unstable.", "search": {"about": "The potential tried hops of near atoms of either element into an empty site, and of two in a chain where one alone fell back. The defect had to stay within about 5 Å across, with at most three further misplaced atoms or empty sites. It sought no saddle over 7 eV. r²SCAN screened the likely hops by single points, and refined the lowest routes by climbing-image elastic bands.", "on the potential": {"forms": 29, "elastic bands": 62}, "in r²SCAN": {"single points": 13, "relaxations": 3, "elastic bands": 3}}, "effective formation energy of its lowest form, eV": {"r²SCAN": 2.32, "PBEsol": 2.25, "RPBE": 2.04, "spread": "0.28 eV, or 13% of their mean size"}, "supercell": [[5.443, -9.4276, 0.0], [-5.443, -9.4276, 0.0], [0.0, 0.0, -21.5278]], "perfect crystal, in r²SCAN": {"Al": {"mean Bader charge": -0.84, "mean Bader volume": 20.6}, "Zr": {"mean Bader charge": 0.63, "mean Bader volume": 19.05}}, "forms, with energies over each method's lowest": [{"form": 1, "energy, eV": {"r²SCAN": 0.0, "PBEsol": 0.0, "RPBE": 0.0}, "in r²SCAN": {"parts": [{"part": "Zr vacancy", "site's multiplicity and symmetry": "2, 6mm", "neighbours": {"Zr": "1 at 2.16, 1 at 2.37, 6 at 3.42", "Al": "6 at 3.08"}, "neighbours in the perfect cell": {"Zr": "1 at 2.58, 1 at 2.80, 6 at 3.40", "Al": "6 at 3.06"}, "neighbours' mean Bader charges": {"Zr": 0.72, "Al": -0.83}}], "structure": {"elements, in order": "Al48Zr63", "positions": [[-1.3789, -7.0392, -16.1176], [2.7581, -9.4277, -16.1172], [1.3791, -7.0392, -16.1174], [-1.3456, -7.0968, -10.817], [2.6913, -9.4276, -10.8172], [1.3457, -7.0969, -10.817], [-1.3592, -7.0734, -5.3906], [2.718, -9.4274, -5.3907], [1.359, -7.0734, -5.3906], [-1.3545, -7.0816, 0.0317], [2.7088, -9.4275, 0.0317], [1.3544, -7.0816, 0.0317], [1.3791, -11.8162, -16.1174], [0.0001, -4.7068, -16.145], [-1.3545, -2.3606, -16.1452], [1.3456, -11.7583, -10.8172], [0.0001, -4.7223, -10.7817], [-1.368, -2.3527, -10.7816], [1.359, -11.7814, -5.3907], [-0.0001, -4.7149, -5.389], [-1.3619, -2.3561, -5.389], [1.3543, -11.7734, 0.0316], [-0.0001, -4.7169, 0.0203], [-1.3636, -2.3552, 0.0203], [1.3548, -2.3606, -16.1451], [0.0001, -14.1486, -16.1451], [-1.3789, -11.8162, -16.1173], [1.3682, -2.3527, -10.7817], [0.0001, -14.133, -10.7817], [-1.3456, -11.7583, -10.817], [1.3618, -2.3561, -5.389], [-0.0001, -14.1399, -5.389], [-1.3591, -11.7814, -5.3907], [1.3634, -2.3552, 0.0203], [-0.0001, -14.1381, 0.0203], [-1.3545, -11.7734, 0.0317], [4.0885, -7.0673, -16.1451], [-2.7578, -9.4277, -16.1173], [-4.0882, -7.0672, -16.1451], [4.075, -7.075, -10.7817], [-2.6912, -9.4276, -10.8171], [-4.0748, -7.075, -10.7816], [4.0811, -7.0711, -5.389], [-2.7182, -9.4274, -5.3907], [-4.0812, -7.0712, -5.389], [4.0794, -7.0722, 0.0203], [-2.7089, -9.4275, 0.0317], [-4.0796, -7.0722, 0.0203], [0.0006, -9.4283, -12.5796], [0.0002, -6.2538, -13.4774], [2.749, -7.8409, -13.4774], [-0.0001, -9.4274, -9.4494], [-0.0002, -9.4273, -6.8171], [-0.0001, -6.2952, -8.101], [2.7125, -7.8614, -8.1011], [-0.0001, -9.4274, -3.9721], [-0.0001, -9.4274, -1.3747], [-0.0001, -6.2872, -2.6798], [2.7195, -7.8573, -2.6798], [-0.0001, -9.4276, -20.0101], [0.0, -9.4276, -17.1181], [0.0, -6.3082, -18.7834], [2.7014, -7.8679, -18.7834], [-2.7213, -4.7139, -14.753], [-2.7212, -4.7142, -12.1636], [2.7489, -11.0148, -13.4774], [0.0003, -3.1428, -13.4643], [-2.7215, -4.7137, -9.3774], [-2.7216, -4.7135, -6.7959], [2.7124, -10.9935, -8.1012], [0.0, -3.1424, -8.092], [-2.7215, -4.7137, -3.9813], [-2.7215, -4.7137, -1.3852], [2.7195, -10.9976, -2.6798], [-0.0001, -3.1424, -2.6841], [-2.7216, -4.7136, -20.1177], [-2.7215, -4.7137, -17.5525], [2.7014, -10.9872, -18.7834], [0.0, -3.1425, -18.8247], [2.7217, -4.714, -14.7531], [2.7217, -4.714, -12.1636], [-2.7486, -11.0148, -13.4774], [0.0003, -12.6018, -13.4774], [2.7215, -4.7137, -9.3774], [2.7214, -4.7136, -6.7959], [-2.7126, -10.9935, -8.1011], [-0.0001, -12.5595, -8.1012], [2.7214, -4.7137, -3.9813], [2.7214, -4.7137, -1.3852], [-2.7196, -10.9976, -2.6798], [-0.0001, -12.5677, -2.6798], [2.7215, -4.7137, -20.1177], [2.7215, -4.7138, -17.5525], [-2.7014, -10.9872, -18.7834], [0.0, -12.5469, -18.7833], [0.0002, -0.0002, -14.753], [0.0003, -0.0002, -12.1636], [0.0003, -15.7129, -13.4643], [-2.7485, -7.8408, -13.4774], [0.0, 0.0, -9.3774], [-0.0002, 0.0002, -6.7959], [-0.0001, -15.7125, -8.092], [-2.7126, -7.8613, -8.101], [0.0, 0.0001, -3.9813], [0.0, 0.0001, -1.3852], [-0.0001, -15.7125, -2.6841], [-2.7196, -7.8573, -2.6798], [-0.0001, 0.0, -20.1176], [0.0, 0.0, -17.5525], [0.0, -15.7126, -18.8247], [-2.7014, -7.8679, -18.7834]]}}}, {"form": 2, "energy, eV": {"r²SCAN": 1.51, "PBEsol": 1.42, "RPBE": 1.43}, "in r²SCAN": {"parts": [{"part": "Zr vacancy", "site's multiplicity and symmetry": "2, -6m2"}]}}], "hops, with energies likewise": [{"hop": 1, "from form": 1, "to form": 1, "moves": ["Zr goes 1.75 Å along about ⟨001⟩, from Zr's site to Zr's site"], "saddle, eV": {"r²SCAN": 0.12, "PBEsol": 0.05, "RPBE": 0.07}}, {"hop": 2, "from form": 1, "to form": 1, "moves": ["Zr goes 1.94 Å along about ⟨001⟩, from Zr's site to Zr's site"], "saddle, eV": {"r²SCAN": 0.32, "PBEsol": 0.26, "RPBE": 0.26}, "r²SCAN Vineyard prefactor from form 1, THz": 2.1}, {"hop": 3, "from form": 2, "to form": 2, "moves": ["Zr goes 3.12 Å along about ⟨1-10⟩, from Zr's site to Zr's site"], "saddle, eV": {"r²SCAN": 2.96, "PBEsol": 2.8, "RPBE": 2.74}, "r²SCAN Vineyard prefactor from form 1, THz": 8.7}], "directions": {"in the basal plane": {"the hops in one period of r²SCAN's route, each in some orientation and sense": [3, 3], "limiting hop": {"r²SCAN": 3, "PBEsol": 3, "RPBE": 3}, "migration barrier, eV": {"r²SCAN": 2.96, "PBEsol": 2.8, "RPBE": 2.74, "spread": "0.22 eV, or 8% of their mean size"}, "form 1 isn't on this route, whose barrier from its own lowest form is, in eV": {"r²SCAN": 1.44, "PBEsol": 1.37, "RPBE": 1.3}, "activation energy, with its formation, eV": {"r²SCAN": 5.27, "PBEsol": 5.05, "RPBE": 4.77, "spread": "0.50 eV, or 10% of their mean size"}, "r²SCAN migration volume": 9.5, "rates": {"r²SCAN unstable mode, i THz": 2.7, "r²SCAN Vineyard prefactor from form 1, in the fixed cell, THz": 8.7, "prefactor with thermal expansion, as used, THz": 63.0, "log10 of the passages over one such saddle each way, per second, over the number of defects in the lowest form": {"100 °C": {"r²SCAN": -26.2, "PBEsol": -24.0, "RPBE": -23.1, "spread": 3.1}, "300 °C": {"r²SCAN": -12.2, "PBEsol": -10.8, "RPBE": -10.3, "spread": 1.9}, "400 °C": {"r²SCAN": -8.4, "PBEsol": -7.1, "RPBE": -6.7, "spread": 1.7}}}, "log10 of the defect's own diffusion coefficient at 300 °C, in cm²/s": {"r²SCAN": -27.4, "PBEsol": -25.9, "RPBE": -25.4}, "limiting saddle, in r²SCAN": {"moving atoms": [{"element": "Zr", "off the straight line": 0.0, "neighbours": {"Al": "2 at 2.91", "Zr": "4 at 3.10"}, "Bader charge": 0.73, "Bader volume": 23.6}], "structure": {"elements, in order": "Al48Zr63", "positions": [[-1.3382, -7.0796, -16.1404], [2.7025, -9.4124, -16.1403], [1.3607, -7.0707, -16.3619], [-1.3382, -7.0795, -10.7694], [2.7025, -9.4124, -10.7694], [1.3608, -7.0707, -10.548], [-1.3631, -7.0697, -5.3766], [2.7235, -9.4291, -5.3766], [1.3607, -7.0707, -5.3719], [-1.3631, -7.0697, -0.0054], [2.7235, -9.429, -0.0054], [1.3607, -7.0706, -0.0101], [1.3684, -11.785, -16.1439], [0.019, -4.7289, -16.1403], [-1.3607, -2.3569, -16.1263], [1.3684, -11.7849, -10.766], [0.019, -4.7289, -10.7694], [-1.3607, -2.3569, -10.7835], [1.3618, -11.7864, -5.3789], [-0.002, -4.7122, -5.3766], [-1.3607, -2.3569, -5.3805], [1.3618, -11.7864, -0.0031], [-0.002, -4.7122, -0.0054], [-1.3608, -2.3568, -0.0015], [1.3531, -2.3564, -16.1438], [0.0043, -14.1477, -16.1438], [-1.3607, -11.7844, -16.1589], [1.3531, -2.3564, -10.766], [0.0043, -14.1477, -10.766], [-1.3608, -11.7845, -10.7509], [1.3597, -2.3549, -5.3789], [0.0022, -14.1413, -5.3789], [-1.3608, -11.7844, -5.379], [1.3597, -2.3549, -0.0031], [0.0022, -14.1413, -0.0031], [-1.3608, -11.7844, -0.003], [4.0597, -7.0618, -16.1404], [-2.7258, -9.4212, -16.1438], [-4.0822, -7.0707, -16.1263], [4.0597, -7.0618, -10.7694], [-2.7258, -9.4211, -10.766], [-4.0822, -7.0707, -10.7836], [4.0845, -7.0716, -5.3766], [-2.7237, -9.4276, -5.3789], [-4.0823, -7.0707, -5.3805], [4.0845, -7.0716, -0.0054], [-2.7237, -9.4276, -0.0031], [-4.0823, -7.0706, -0.0015], [-0.0442, -9.5042, -14.773], [-0.0442, -9.5042, -12.1369], [1.3608, -7.0707, -13.455], [-0.0062, -9.4383, -9.3435], [-0.0002, -9.4279, -6.7721], [-0.013, -6.2775, -8.0547], [2.7345, -7.8638, -8.0547], [0.0006, -9.4265, -3.9813], [0.0006, -9.4265, -1.4008], [-0.0002, -6.2849, -2.691], [2.7217, -7.8564, -2.691], [-0.0002, -9.4279, -20.1377], [-0.0062, -9.4383, -17.5663], [-0.013, -6.2775, -18.8551], [2.7345, -7.8638, -18.8551], [-2.7492, -4.6978, -14.7406], [-2.7492, -4.6978, -12.1691], [2.7097, -10.9804, -13.4549], [0.0118, -3.161, -13.4549], [-2.712, -4.7192, -9.3915], [-2.7223, -4.7133, -6.7894], [2.7223, -11.0088, -8.0639], [-0.0008, -3.1325, -8.0639], [-2.7212, -4.7139, -3.9801], [-2.7212, -4.7139, -1.4019], [2.7218, -10.9998, -2.691], [-0.0003, -3.1415, -2.691], [-2.7223, -4.7133, -20.1204], [-2.7121, -4.7192, -17.5182], [2.7223, -11.0087, -18.8459], [-0.0008, -3.1326, -18.8459], [2.7657, -4.6372, -14.773], [2.7657, -4.6373, -12.1368], [-2.741, -10.9876, -13.4549], [0.0195, -12.5813, -13.4549], [2.7277, -4.703, -9.3435], [2.7217, -4.7134, -6.7721], [-2.7234, -10.9977, -8.0688], [0.0019, -12.5712, -8.0688], [2.7209, -4.7149, -3.9813], [2.7209, -4.7148, -1.4008], [-2.7221, -10.9984, -2.691], [0.0006, -12.5704, -2.691], [2.7217, -4.7135, -20.1377], [2.7277, -4.7031, -17.5663], [-2.7234, -10.9977, -18.8411], [0.0019, -12.5712, -18.8411], [0.0277, -0.016, -14.7406], [0.0277, -0.0159, -12.1692], [-0.0219, -15.7117, -13.4549], [-2.6996, -7.8573, -13.4549], [-0.0094, 0.0055, -9.3915], [0.0008, -0.0004, -6.7893], [0.009, -15.7083, -8.0639], [-2.7305, -7.8606, -8.0639], [-0.0003, 0.0002, -3.9801], [-0.0003, 0.0002, -1.4019], [0.001, -15.7124, -2.691], [-2.7226, -7.8565, -2.691], [0.0008, -0.0004, -20.1204], [-0.0094, 0.0054, -17.5183], [0.009, -15.7083, -18.846], [-2.7305, -7.8605, -18.8459]]}}}, "along c": {"the hops in one period of r²SCAN's route, each in some orientation and sense": [2, 1], "limiting hop": {"r²SCAN": 2, "PBEsol": 2, "RPBE": 2}, "migration barrier, eV": {"r²SCAN": 0.32, "PBEsol": 0.26, "RPBE": 0.26, "spread": "0.06 eV, or 23% of their mean size"}, "activation energy, with its formation, eV": {"r²SCAN": 2.63, "PBEsol": 2.51, "RPBE": 2.29, "spread": "0.34 eV, or 14% of their mean size"}, "r²SCAN migration volume": -1.9, "rates": {"r²SCAN unstable mode, i THz": 1.5, "r²SCAN Vineyard prefactor from form 1, in the fixed cell, THz": 2.1, "prefactor with thermal expansion, as used, THz": 1.5, "log10 of the passages over one such saddle each way, per second, over the number of defects in the lowest form": {"100 °C": {"r²SCAN": 7.9, "PBEsol": 8.7, "RPBE": 8.7, "spread": 0.8}, "300 °C": {"r²SCAN": 9.4, "PBEsol": 9.9, "RPBE": 9.9, "spread": 0.5}, "400 °C": {"r²SCAN": 9.8, "PBEsol": 10.2, "RPBE": 10.3, "spread": 0.5}}}, "log10 of the defect's own diffusion coefficient at 300 °C, in cm²/s": {"r²SCAN": -5.5, "PBEsol": -5.0, "RPBE": -4.9}, "limiting saddle, in r²SCAN": {"moving atoms": [{"element": "Zr", "off the straight line": 0.0, "neighbours": {"Al": "6 at 2.81"}, "Bader charge": 0.95, "Bader volume": 19.5}], "structure": {"elements, in order": "Al48Zr63", "positions": [[-1.4031, -6.9974, -16.1458], [2.8062, -9.4276, -16.1458], [1.4031, -6.9974, -16.1458], [-1.3456, -7.0969, -10.8238], [2.6912, -9.4275, -10.8238], [1.3456, -7.0969, -10.8238], [-1.3582, -7.0751, -5.3819], [2.7163, -9.4275, -5.3819], [1.3582, -7.0751, -5.3819], [-1.3456, -7.0969, 0.0599], [2.6912, -9.4276, 0.0599], [1.3455, -7.0969, 0.0599], [1.4031, -11.8578, -16.1457], [0.0, -4.6954, -16.1458], [-1.3448, -2.3661, -16.1458], [1.3456, -11.7581, -10.8238], [0.0001, -4.7225, -10.7893], [-1.3683, -2.3525, -10.7893], [1.3582, -11.78, -5.3819], [0.0, -4.7154, -5.3819], [-1.3622, -2.356, -5.3819], [1.3456, -11.7582, 0.0599], [0.0, -4.7225, 0.0255], [-1.3683, -2.3525, 0.0255], [1.3448, -2.3661, -16.1458], [0.0, -14.1598, -16.1458], [-1.4031, -11.8579, -16.1458], [1.3683, -2.3525, -10.7893], [0.0, -14.1326, -10.7893], [-1.3456, -11.7582, -10.8238], [1.3622, -2.3561, -5.3819], [0.0, -14.1397, -5.3819], [-1.3582, -11.78, -5.3819], [1.3683, -2.3525, 0.0255], [0.0, -14.1326, 0.0255], [-1.3456, -11.7582, 0.0599], [4.0982, -7.0615, -16.1458], [-2.8062, -9.4276, -16.1459], [-4.0982, -7.0615, -16.1458], [4.0747, -7.075, -10.7893], [-2.6912, -9.4275, -10.8238], [-4.0747, -7.075, -10.7893], [4.0809, -7.0715, -5.3819], [-2.7163, -9.4276, -5.3819], [-4.0808, -7.0715, -5.3819], [4.0747, -7.075, 0.0255], [-2.6912, -9.4276, 0.0599], [-4.0747, -7.075, 0.0255], [-0.0001, -9.4277, -12.5406], [0.0, -6.2761, -13.51], [2.7293, -7.8517, -13.5099], [-0.0001, -9.4276, -9.4438], [0.0, -9.4275, -6.8085], [0.0, -6.2948, -8.0992], [2.7131, -7.8611, -8.0992], [0.0, -9.4275, -3.9553], [0.0, -9.4276, -1.3203], [0.0, -6.2948, -2.6647], [2.713, -7.8612, -2.6647], [-0.0001, -9.4277, -19.7515], [0.0, -9.4276, -16.1464], [0.0, -6.2761, -18.7817], [2.7292, -7.8518, -18.7817], [-2.7215, -4.7137, -14.7382], [-2.7214, -4.7137, -12.1663], [2.7293, -11.0034, -13.5099], [0.0, -3.1425, -13.4651], [-2.7214, -4.7137, -9.3813], [-2.7215, -4.7138, -6.7906], [2.7131, -10.9939, -8.0992], [0.0, -3.1425, -8.0901], [-2.7215, -4.7137, -3.9733], [-2.7215, -4.7138, -1.3826], [2.713, -10.994, -2.6647], [0.0, -3.1425, -2.6738], [-2.7215, -4.7138, -20.1254], [-2.7215, -4.7138, -17.5536], [2.7292, -11.0033, -18.7817], [0.0, -3.1425, -18.8266], [2.7215, -4.7139, -14.7382], [2.7215, -4.7138, -12.1663], [-2.7292, -11.0032, -13.51], [0.0, -12.579, -13.51], [2.7215, -4.7138, -9.3813], [2.7215, -4.7138, -6.7906], [-2.713, -10.9939, -8.0992], [0.0, -12.5602, -8.0992], [2.7215, -4.7138, -3.9733], [2.7215, -4.7138, -1.3826], [-2.7131, -10.9939, -2.6647], [0.0, -12.5603, -2.6647], [2.7214, -4.7138, -20.1254], [2.7215, -4.7139, -17.5536], [-2.7293, -11.0033, -18.7817], [0.0, -12.579, -18.7817], [0.0001, 0.0, -14.7382], [0.0, 0.0, -12.1664], [-0.0001, -15.7126, -13.4651], [-2.7292, -7.8519, -13.51], [0.0, 0.0001, -9.3813], [0.0, 0.0, -6.7906], [0.0, -15.7126, -8.0901], [-2.713, -7.8612, -8.0992], [0.0, 0.0, -3.9733], [0.0, 0.0, -1.3826], [0.0, -15.7126, -2.6738], [-2.713, -7.8612, -2.6647], [0.0, 0.0, -20.1254], [0.0, 0.0, -17.5536], [0.0, -15.7126, -18.8266], [-2.7293, -7.8519, -18.7817]]}}}}, "for reference, copper's vacancy, calculated alike": {"migration barrier, eV": {"r²SCAN": 0.81, "PBEsol": 0.82, "RPBE": 0.69}, "activation energy, with its formation, eV": {"r²SCAN": 1.96, "PBEsol": 2.07, "RPBE": 1.68}}, "doubts": ["Some of these results are doubtful; see the notes after them."], "notes_on_the_results": {"doubts": ["The potential's search left paths untried or unsettled that might be lower in the basal plane.", "The search found other magnetic states, lower by up to 0.05 eV in r²SCAN. Their energies are used, but their structures weren't relaxed again. r²SCAN tends to overstate metals' magnetism."]}, "run_times": ["r²SCAN relaxation of the crystal, and its stresses in each functional, in our DFT code (7 atoms): 95 s on 16 vCPUs (AMD EPYC).", "r²SCAN relaxation in our DFT code, 2 runs (111 to 112 atoms): 14 to 168 s each on 16 vCPUs (AMD EPYC).", "r²SCAN single point, with a search for lower electronic states, in our DFT code (112 atoms): 435 s on 16 vCPUs (AMD EPYC).", "PBEsol single point, with a search for lower electronic states, in our DFT code (112 atoms): 233 s on 16 vCPUs (AMD EPYC).", "RPBE single point, with a search for lower electronic states, in our DFT code (112 atoms): 286 s on 16 vCPUs (AMD EPYC).", "r²SCAN vibrations in our DFT code, 5 runs (111 to 112 atoms): 16 to 207 s each on one H200.", "search for forms and paths on a learned potential (111 atoms): 1,068 s on 16 vCPUs (AMD EPYC).", "r²SCAN single points on proposed structures in our DFT code, 3 runs (111 atoms): 107 to 537 s each on 16 vCPUs (AMD EPYC).", "r²SCAN relaxation in our DFT code, 2 runs (111 atoms): 10 to 12 s each on one H200.", "r²SCAN climbing-image elastic band in our DFT code, 3 runs (111 atoms): 26 to 33 s each on one H200.", "r²SCAN single point, with a search for lower electronic states, in our DFT code, 5 runs (111 atoms): 20 to 37 s each on one H200.", "PBEsol single point, with a search for lower electronic states, in our DFT code, 5 runs (111 atoms): 14 to 26 s each on one H200.", "RPBE single point, with a search for lower electronic states, in our DFT code, 5 runs (111 atoms): 15 to 35 s each on one H200."]}